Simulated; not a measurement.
{"material": "I4/mcm Mo₅Si₃(110) on P3₂21 SiO₂(01-11)", "family": "metals on semiconductors and insulators", "design": {"substrate": "SiO2", "film": "Mo5Si3", "fit": 1}, "method": "One abrupt interface between two stoichiometric slabs in vacuum, at 0 K, with the film strained to the substrate. Indices are on the axes of each space group's standard setting. Each crystal was relaxed beforehand in r²SCAN+rVV10 in VASP. The learned potential PET-MAD ranked its faces and endings, and with D3 chose the arrangement, and but for magnetic metals and some other magnets set the film's thinning and inner displacements and each slab's far face, which DFT holds as they are. r²SCAN+rVV10 in our DFT code (PAW, 480 eV, dipole correction) relaxed up to 6 Å on each side of the interface, and the same atoms of each slab alone, for up to three pairs of endings. The values are those of the pair with the highest work of separation less the cost of its two cuts, which is the potential's less what the bare slabs gain in DFT. That pair's bare substrate is then looked up in a table, made once beforehand, of the slabs that this library's calculations relaxed for the same cut of that face. The lowest in the same cell and on the same k-mesh is taken, unless one on another mesh, or in a smaller cell that tiles this one, is clearly lower. Any with more paired anions is passed over. The table's slab is run as it stands, in this cell and on this k-mesh, and here it's 1.14 J/m² lower than the search's own. So the work of separation, the substrate's bare levels and the dipole are that slab's. The bare film is the search's own, and may not be its lowest. The field that carries the joined cell's band edges to the interface is still fitted with the search's own slab. Band edges are those of the unstrained bulk crystals in HSE06, plus any spin–orbit shift, lined up by the atoms' potentials in each slab's middle, and followed to the interface along any field there.", "check_against_measurements": {"summary": "The barriers were compared with published measurements on 249 pairs, whatever face was measured and with a pair's two barriers related by its measured gap, and were 0.45 eV off for electrons and 0.53 for holes (root mean square), with the largest misses on wide gaps. Their differences between two substrates under one metal beat predicting none, though for electrons only narrowly without the gaps of over 5 eV, but those between two metals on one substrate didn't: they were 0.44 eV off against 0.38, though 70% of those measured at 0.2 eV or more had the right sign. The works were compared with those of 62 pairs, mostly from liquid drops on ceramics or glass and then raised by 28% (the median by which the solid metals' calculated surface energies exceed their liquids' measured surface tensions), and were 0.76 J/m² too high on average, most of all on nitrides, SiC and diamond, and their differences were worse than predicting none (1.04 against 0.54 J/m²). The dipole is unchecked. Where two metals' barriers were calculated to differ by 0.65 eV or more, the measured difference was typically a third of that, so a ranking of metals is the calculation's, and may not hold in real contacts. The 25 electron barriers that were calculated at 0.6 eV or less, with 1.5 eV or more for holes, were 0.5 eV too low on average. About a fifth of the library was added after this comparison: most of its magnets, ordered alloys and semimetals, every crystal of over 24 atoms, and those with Pr, Nd or a noble gas. Eleven electron barriers with those metals, seven of them Cr's, were then 0.77 eV off, or 0.43 without Cr on BN, which was 2.2 eV too low. Three more were stopped unfinished.", "properties": {"electron barrier": {"bar": "missed, with an error in a change of substrate of 0.63 eV, against a bar of 0.40 and 1.31 for predicting no change", "least_change_taken_as_resolved": "0.65 eV"}, "hole barrier": {"bar": "missed, with an error in a change of substrate of 0.80 eV, against a bar of 0.40 and 1.71 for predicting no change", "least_change_taken_as_resolved": "0.8 eV"}}, "failed": {"a barrier's change between two metals on one substrate": "an error of 0.44 eV, against a bar of 0.40 and 0.38 for predicting no change", "work of separation": "an error in a change of 1.04 J/m², against a bar of 0.45 and 0.54 for predicting no change"}}, "known_limit": "Against measurements of liquid metals on crystals with a gap, this method's works of separation did worse than predicting no change. They are those of ideal, clean faces, and can be many times the measured ones, above all on diamond, SiC and nitrides.", "warnings": ["Nothing tests how far the two crystals would react in time, or whether this interface could be grown. Other faces, endings or oxygen contents can give very different values."], "caution": "Some of these results are doubtful; see the notes after them.", "substrate": {"formula": "SiO2", "space_group": "P3_221", "lattice_lengths_A": [4.874, 4.874, 5.383], "face": "(01-11)", "cells_in_the_ending": 1, "outer_planes_before_relaxing": "O, SiO at 0.9 Å, SiO₂ at 1.3 Å, SiO at 1.7 Å", "on_the_relaxed_bare_face": "each element's outermost atom lies at a depth of 0.0 Å for O and 0.9 Å for Si", "hse06_gap_eV": 7.86, "r2scan_rvv10_gap_without_spin_orbit_coupling_eV": 6.59, "spin_orbit_coupling_included": false, "bare_ionisation_energy_eV": 9.22, "bare_electron_affinity_eV": 1.36}, "film": {"formula": "Mo5Si3", "space_group": "I4/mcm", "lattice_lengths_A": [9.634, 9.634, 4.892], "face": "(110)", "cells_in_the_ending": 1, "outer_planes_before_relaxing": "Si, Mo₂Si at 1.0 Å, Mo₂ at 2.0 Å (the cut goes through a plane of Si₂, and leaves it partly filled, with Si)", "on_the_relaxed_bare_face": "each element's outermost atom lies at a depth of 0.0 Å for Si and 1.0 Å for Mo", "note": "The lattice lengths are the unstrained crystal's, and the bare levels the strained film's.", "bare_work_function_eV": 4.89}, "fit": "1 cell of Mo₅Si₃(110) on 1 of SiO₂(01-11), with [001] along [2-1-10], in 33.3 Å² and 86 atoms; the film is strained by +0.4% and −0.4% in the plane and +0.1% along its normal", "values": {"electron_barrier_eV": 3.73, "hole_barrier_eV": 4.14, "work_of_separation_J_per_m2": 1.55, "shortest_distance_across_A": 1.67, "interface_dipole_eV": -0.19}, "standard_errors": {"electron_barrier_eV": 0.26, "hole_barrier_eV": 0.26, "work_of_separation_J_per_m2": 0.07, "shortest_distance_across_A": 0.32, "interface_dipole_eV": 0.16}, "definitions": {"electron_barrier_eV": "The substrate's conduction edge less the Fermi level.", "hole_barrier_eV": "The Fermi level less the substrate's valence edge.", "work_of_separation_J_per_m2": "The energy to part the interface into two relaxed slabs, with the film still strained.", "shortest_distance_across_A": "The shortest distance between an atom of the substrate and one of the film.", "interface_dipole_eV": "How far joining raises the film's levels against the substrate's, from where a common vacuum level puts them.", "standard_errors": "Rough allowances for tied endings or joined cells, a field in a slab, charge in r²SCAN's bands or a semimetal's gap on the k-mesh. They aren't statistical, and leave out the method's own error."}, "search": ["the learned potential PET-MAD, with D3's dispersion, relaxed 32 placings of 3 pairs of endings, and has a work of separation of 2.56 J/m² for this one, against its own bare slabs", "SiO₂ ends, before relaxing and in one cell of its face, in O, SiO at 0.9 Å, SiO₂ at 1.3 Å, SiO at 1.7 Å", "Mo₅Si₃ ends, before relaxing and in one cell of its face, in Si, Mo₂Si at 1.0 Å, Mo₂ at 2.0 Å (the cut goes through a plane of Si₂, and leaves it partly filled, with Si)"], "other_endings": ["with Mo₅Si₃ ending in Mo₂Si, Mo₂ at 1.0 Å, Mo₂Si₂ at 2.4 Å, the search's own cells rank 0.02 J/m² behind in the same DFT, and that pair was taken no further", "with Mo₅Si₃ ending in Si₂, Mo₂Si at 1.0 Å, Mo₂ at 2.0 Å, the search's own cells rank 0.38 J/m² behind in the same DFT, and that pair was taken no further", "another pair of endings ties with the first, in this ranking or in the potential's alone, so its values could have come first"], "bonding": "shortest distance across 1.67 Å (Si–O, the film's atom first); contacts within 1.17 times their covalent radii and 0.7 Å of both atoms' shortest: Si–O 3.0 per nm² at 1.67 Å, Mo–Si 3.0 per nm² at 2.60 Å", "structure": {"cell_A": [[4.874, 0.0, 0.0], [2.437, 6.84, 0.0], [0.0, 0.0, 48.0]], "symbols": "O Si O O Si O O Si O O Si O O Si O O Si O O Si O O Si O O Si O O Si O O Si O O Si O O Si O O Si O O Si O O Si O O Si O O Si O Si Mo Mo Si Mo Mo Mo Mo Si Si Mo Mo Si Mo Mo Si Si Mo Mo Si Mo Mo Mo Mo Si Si Mo Mo Si Mo Mo Si", "substrate_atoms": 54, "positions_from_the_learned_potential_A": [[3.54, 5.48, 7.3], [3.81, 0.56, 9.27], [1.81, 3.47, 8.1], [4.76, 1.62, 8.56], [2.73, 4.82, 8.41], [2.3, 0.99, 9.11], [6.52, 5.86, 9.2], [1.31, 2.27, 8.98], [3.58, 4.31, 9.77], [1.1, 2.71, 10.54], [3.59, 4.7, 11.3], [4.15, 0.84, 11.21], [4.59, 5.97, 11.58], [5.05, 2.24, 11.73], [2.18, 5.14, 11.93], [4.02, 3.39, 12.16], [6.03, 6.33, 12.15], [1.11, 1.92, 12.99], [5.98, 6.65, 13.73], [1.13, 2.18, 14.58], [4.11, 5.11, 14.73], [2.09, 3.44, 14.91], [5.05, 6.4, 15.02], [4.53, 2.52, 15.14], [1.67, 0.85, 15.31], [3.57, 3.78, 15.46], [5.98, 6.16, 16.31], [3.54, 4.04, 17.05], [6.01, 6.42, 17.91], [1.67, 2.51, 18.05], [4.53, 0.84, 18.23], [2.61, 3.8, 18.34], [4.53, 6.76, 18.46], [6.55, 5.08, 18.63], [1.13, 1.18, 18.78], [3.54, 3.55, 19.63], [1.11, 1.44, 20.37], [3.58, 3.83, 21.22], [6.56, 6.77, 21.45], [4.53, 5.09, 21.56], [5.06, 1.22, 21.68], [2.09, 4.16, 21.76], [4.13, 2.51, 21.96], [6.01, 5.41, 22.11], [1.15, 1.01, 22.96], [5.99, 5.58, 23.72], [1.2, 1.29, 24.55], [4.21, 4.15, 25.07], [2.19, 2.53, 24.87], [5.1, 5.48, 25.05], [4.6, 1.59, 25.13], [4.17, 6.78, 25.26], [3.59, 2.76, 25.7], [6.15, 5.53, 26.33], [4.49, 4.67, 40.7], [5.68, 2.62, 39.75], [3.3, 6.73, 39.76], [3.28, 1.25, 39.82], [5.81, 5.7, 38.84], [3.18, 3.64, 38.83], [2.06, 1.25, 37.45], [4.48, 1.26, 37.45], [5.68, 3.56, 37.44], [3.3, 5.79, 37.44], [3.27, 3.67, 36.1], [5.71, 5.68, 36.1], [3.27, 1.25, 35.19], [3.27, 6.73, 35.06], [5.71, 2.62, 35.06], [2.05, 4.67, 34.06], [4.49, 4.67, 34.06], [3.27, 2.62, 33.06], [5.71, 6.73, 33.06], [0.82, 1.26, 32.97], [3.27, 5.68, 32.02], [5.71, 3.66, 32.01], [4.49, 1.24, 30.69], [2.04, 1.25, 30.71], [3.24, 3.57, 30.66], [5.75, 5.79, 30.66], [5.63, 3.63, 29.31], [3.37, 5.73, 29.27], [0.84, 1.27, 28.3], [5.71, 6.75, 28.34], [3.26, 2.58, 28.31], [2.14, 4.62, 27.46]], "relaxed_positions_A": [[3.54, 5.48, 7.3], [3.81, 0.56, 9.27], [1.81, 3.47, 8.1], [4.76, 1.62, 8.56], [2.73, 4.82, 8.41], [2.3, 0.99, 9.11], [6.52, 5.86, 9.2], [1.31, 2.27, 8.98], [3.58, 4.31, 9.77], [1.1, 2.71, 10.54], [3.59, 4.7, 11.3], [4.15, 0.84, 11.21], [4.59, 5.97, 11.58], [5.05, 2.24, 11.73], [2.18, 5.14, 11.93], [4.02, 3.39, 12.16], [6.03, 6.33, 12.15], [1.11, 1.92, 12.99], [5.98, 6.65, 13.73], [1.13, 2.18, 14.58], [4.11, 5.11, 14.73], [2.09, 3.44, 14.91], [5.05, 6.4, 15.02], [4.53, 2.52, 15.14], [1.67, 0.85, 15.31], [3.57, 3.78, 15.46], [5.98, 6.16, 16.31], [3.54, 4.04, 17.05], [6.01, 6.42, 17.91], [1.67, 2.51, 18.05], [4.53, 0.84, 18.23], [2.61, 3.8, 18.34], [4.53, 6.76, 18.46], [6.55, 5.08, 18.63], [1.13, 1.18, 18.78], [3.54, 3.55, 19.63], [1.11, 1.44, 20.37], [3.58, 3.83, 21.23], [6.57, 6.77, 21.45], [4.53, 5.1, 21.53], [5.08, 1.22, 21.7], [2.09, 4.16, 21.75], [4.14, 2.51, 21.95], [6.01, 5.41, 22.11], [1.17, 1.02, 22.96], [5.96, 5.55, 23.71], [1.2, 1.26, 24.57], [4.24, 4.1, 25.12], [2.19, 2.49, 24.93], [5.11, 5.44, 25.07], [4.59, 1.54, 25.12], [4.15, 6.73, 25.24], [3.61, 2.71, 25.76], [6.19, 5.55, 26.3], [4.49, 4.75, 40.75], [5.69, 2.69, 39.8], [3.31, 6.81, 39.8], [3.29, 1.33, 39.86], [5.81, 5.78, 38.88], [3.18, 3.72, 38.88], [2.07, 1.32, 37.5], [4.49, 1.34, 37.49], [5.69, 3.64, 37.49], [3.31, 5.87, 37.49], [3.28, 3.74, 36.15], [5.71, 5.76, 36.15], [3.28, 1.33, 35.23], [3.28, 6.81, 35.11], [5.72, 2.69, 35.11], [2.06, 4.75, 34.1], [4.5, 4.75, 34.1], [3.28, 2.69, 33.1], [5.72, 6.81, 33.1], [0.85, 1.33, 32.98], [3.3, 5.76, 32.03], [5.69, 3.72, 32.03], [4.5, 1.31, 30.7], [2.05, 1.33, 30.69], [3.24, 3.62, 30.71], [5.76, 5.87, 30.73], [5.6, 3.74, 29.35], [3.41, 5.77, 29.3], [0.83, 1.34, 28.33], [5.67, 6.78, 28.42], [3.29, 2.71, 28.34], [2.11, 4.68, 27.48]], "largest_force_eV_per_A": 0.045}, "notes_on_the_results": {"warnings": ["The slab of SiO₂ carries a field, by which its levels are put 0.98 eV higher at the interface than in its middle. The values are less sure for that.", "Alone, the slab of SiO₂ has states deep in its gap, as a face that isn't fully reconstructed does. Its bare levels, the dipole and the work may therefore be far from a real surface's, and so may the line-up where the crystals hardly bond.", "Alone, the slab of SiO₂ has rearranged, moving an atom of O by 1.9 Å. Its bare levels are that slab's, and the work is measured against it.", "The method joins the film to the table's slab again only where under 0.5 J/m² of work is left, so this joined cell is the search's own, and may not be the lowest. A lower one would have a higher work, and could have another line-up and dipole.", "The comparison with measurements had each search's own bare slabs and joined cell, so it doesn't test a work that is found this way."]}, "run_times": ["structure search with the learned potential PET-MAD and D3 (86 atoms): 445 s on 16 vCPUs (AMD EPYC).", "r²SCAN+rVV10 potentials and edges of a bulk crystal in our DFT code (9 atoms): 8 s on 16 vCPUs (AMD EPYC).", "HSE06 band edges of a bulk crystal in our DFT code (9 atoms): 16 s on 16 vCPUs (AMD EPYC).", "r²SCAN+rVV10 relaxation of a slab in our DFT code, 7 runs (32 to 86 atoms): 43 to 170 s each on 16 vCPUs (AMD EPYC).", "r²SCAN+rVV10 single point of a slab in our DFT code, 7 runs (32 to 86 atoms): 42 to 402 s each on 16 vCPUs (AMD EPYC, Intel Xeon).", "r²SCAN+rVV10 single point of the table's slab in our DFT code (54 atoms): 86 s on 16 vCPUs (AMD EPYC).", "HSE06 band edges of SiO₂, at listed points and over the zone, in our DFT code (9 atoms): 8 s on 16 vCPUs (AMD EPYC)."]}